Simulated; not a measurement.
{"step": "cyclo[CH(SiCl2)CHCHCHCH]* → (Cp)* + SiCl2*", "abbreviations": {"Cp": "cyclopentadienyl, C5H5"}, "face": "ZrSi₂(021)", "method": "r²SCAN+rVV10 single points in two plane-wave PAW programs, our DFT code and VASP 6.6.1 (at 600 eV, mostly on its GW or hard potentials, with real-space projectors and from a rough start in RPBE), on a saddle and the minima on its two sides, as rev-vdW-DF2 made them from a learned potential's path. They share the slab of 54 atoms, the k-mesh and the smearing. Both values are without spin, so that they can be compared. rev-vdW-DF2 found no moment at the saddle, though r²SCAN may have a lower, magnetic state. The minima needn't be the lowest states of the reactants and products, and a star marks what is adsorbed. This tests the programs, and says nothing of the functional's own error.", "bonded": {"before": "Si to 1 Zr; C to 1 Si and 1 Zr; H to 1 Zr", "top": "Si to 1 Zr; C to 1 Si and 1 Zr; H to 1 Zr", "after": "Si to 1 Si and 1 Zr; C to 1 Si and 1 Zr; H to 1 Zr"}, "top_above_the_minimum_before_it_eV": {"our DFT code": 0.007, "VASP": 0.006, "difference": "0.001 eV, of values near zero"}, "top_above_the_minimum_after_it_eV": {"our DFT code": 0.296, "VASP": 0.298, "difference": "0.002 eV, 0.7% of their mean size"}, "run_times": ["r²SCAN+rVV10 single point on a slab in our DFT code, with a search for lower electronic states, 3 runs (67 atoms): 70 to 208 s each on 16 vCPUs (AMD EPYC, Intel Xeon)."]}